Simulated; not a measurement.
{"film": "amorphous In–Ga–Zn oxide (In:Ga:Zn = 2:2:1)", "defect": "one Cl in place of an O", "method": "Plane-wave PAW DFT in our DFT code, at the one k-point (¼, ¼, ¼) and at the film's own fixed lattice. r²SCAN found the structures, with the middle of a smooth cutoff at 330 eV in the searches and then at 540 eV. HSE06, DD-PBE0 and HISS are single points at those structures, at 510 eV. DD-PBE0 has 1/ε∞ = 0.278 of exact exchange, by the film's calculated ε∞, and HISS is a double range-separated hybrid. An even number of electrons was relaxed without spin, and then tested for a lower magnetic state in r²SCAN, but not in the hybrids. \"HSE06, relaxed\" is no single point, but has each structure converged again in HSE06. At each charge DFT relaxed starting structures about the site. Where a first round of those gave a form of the wanted sort, with an even number of electrons, a learned potential proposed more. The lowest form of that sort was taken, which needn't be the lowest in the cell. Where hops were searched, it then settled, step by step, into any lower minimum that it reaches with its charge kept, either over less than 0.2 eV or, if that minimum is no hop away, by a way no higher than its lowest hop. The film wasn't annealed about it. At +1 it's the ion Cl⁻ at the chosen O's site, or within 2.5 Å of it. At −1, r²SCAN searched for a form that traps two further electrons on metals, of which one lies within 4.2 Å of that site or of the ion. Where there is none, or the level (+1/−1) lies over the conduction edge, it's a shallow donor as far as this search shows, and any such trap is at most metastable. Its starts had the ion at or beside its site, so that form and level are for an ion that has had no time to diffuse away. Parting into a neutral vacancy and a distant ion is often lower, and is estimated apart, where both were calculated. That adds the vacancy's formation energy to that of the added ion that is its cell's lowest in r²SCAN, with no interaction or barrier. Charge 0 wasn't searched, since all three traps of one electron that we tested gave it to the band in a larger cell. A hop moves the defect by over 1.5 Å, or changes which anions are bonded to each other. It keeps its charge all the way, and in r²SCAN has a barrier back of at least 0.15 eV. Ways on which the charge leaves for a band weren't aimed at, and don't count. A move of under 2.5 Å counts only if the ion both loses a metal and gains one. Changing places with an O was hardly searched. A hop may only cross the void that it's in, and leaving that can take several times as much, so the lowest doesn't show how mobile it is. Its hops were aimed at places between the film's atoms. Most leave its own site vacant, though an O may move in. Those by way of a second vacancy, which may be far lower, weren't searched. A hop's barrier is r²SCAN's highest saddle over the start, with no zero-point energy or correction for images. Where it has several, those within 0.1 eV of that one were tested too, and some lower ones, as where its prefactor is large. Its rate adds the waiting time over any of them that lengthens the wait by a quarter or more in some method. An untested one may still be the slowest. A rate is along that one way, and counts no time in any minimum but the start. A hop's end may fall further. A single hop may be undone, so these aren't the activation energies of diffusion. Rates are from harmonic transition-state theory with quantum modes and no thermal expansion, times Skodje and Truhlar's tunnelling factor for a parabolic barrier. A prefactor is one saddle's rate divided by exp(−barrier/kT), so it includes the zero-point energy, which the barrier leaves out. Every method's rate has r²SCAN's prefactor, in which any other mode within 15 cm⁻¹ of zero counts as 15. A hop is a site's lowest of its sort in r²SCAN, even where the defect would sooner ionise. A site has no value where none of that sort was converged, and may have none where its search suggests a lower one, so those that have one needn't be typical. Nor has it one in a method in which the hop is shallow, with a filled level at its start or a counted saddle over the conduction edge or within 0.3 eV of it. Of a site's hops that end with the same sort of bonds among anions, only the lowest counts, and none does where a lower way was left unjoined. Two sites that lead to one form and hop count once. Each quantity is over the sites that have it in all the methods shown, if there are at least four, and a method that lacks over a fifth of its sites isn't shown. Any groups are by the metals about the defect's anion at the start.", "film's_making": "The film is modelled by 8 cubic, periodic and stoichiometric cells of 168 atoms, with no surface and no hydrogen of their own. A learned potential cooled each from a melt, at 10 K/ps from 1,900 to 700 K, at no pressure. r²SCAN relaxed the cells to zero pressure, though a cube keeps a shear stress of about 1 GPa, and aged them: it put a vacancy (neutral, and +2) or a proton at each O, or a hydride beside each metal atom, relaxed, undid that and relaxed again, and kept any form that was over 0.04 eV lower with no O–O or metal–metal bond. A wider search can still find lower ones. A sputtered or ALD film isn't made so, and its structure may differ.", "known_errors": {"hops": "At 14 sites of seven such defects in two compositions, r²SCAN's search was repeated with about twice the starts and paths. Two, of F and Cl in an O's place, found lower starts and hadn't ended. Of the others' 14 lowest barriers, eight stayed within 0.05 eV, and six fell, by 3 to 23%, so a lower hop is often missed. Converged again in cells four times as large, in r²SCAN at the lower cutoff, 13 barriers moved by 0.06 eV (root mean square; 4% of their mean), and one of them by about 20%. Another, which moves 26 atoms, didn't converge there. At the same structures, 94 r²SCAN barriers, none of them O₂'s, differed in VASP by 0.05 eV (root mean square; 4% of their mean), and the oxide ion's by 9%. Against the RPA at the same structures, 131 barriers of F, Cl, N₂ and the oxide ion differed by 8% in r²SCAN, 4% in HSE06, 5% in DD-PBE0 and 14% in HISS (root mean squares, over their mean of 1.3 eV). These defects' prefactors weren't tested, and nor was the harmonic approximation."}, "lab_check": {"hops": "We know of no measured barrier or rate that is surely this defect's, so these values are unchecked."}, "density_g/cm³": 5.88, "sites": "8 in 8 cells, each an O that was chosen at random, apart from its cell's others", "of_which_are_in_a_lower_form_of_their_cell,_to_which_the_defect_led,_and_needn't_be_typical": 2, "sites_at_which_a_hop_was_found,_by_charge": {"+1": 7}, "the barrier of the lowest hop found at charge +1 (Cl moves to another place), in eV": {"sites": 6, "mean": {"r²SCAN": 1.3, "HSE06": 1.34, "DD-PBE0": 1.35, "HISS": 1.42, "HSE06, relaxed": 1.32}, "least": {"r²SCAN": 0.48, "HSE06": 0.49, "DD-PBE0": 0.51, "HISS": 0.54, "HSE06, relaxed": 0.5}, "note": "Those that have it needn't be typical."}, "log10 of the rate per second of the lowest hop found at charge +1 (Cl moves to another place), at 100 °C": {"sites": 6, "mean": {"r²SCAN": -4.3, "HSE06": -4.8, "DD-PBE0": -4.9, "HISS": -5.9, "HSE06, relaxed": -4.5}, "standard_deviation": {"r²SCAN": 8.0, "HSE06": 7.9, "DD-PBE0": 7.9, "HISS": 8.4, "HSE06, relaxed": 7.9}}, "log10 of the rate per second of the lowest hop found at charge +1 (Cl moves to another place), at 250 °C": {"sites": 6, "mean": {"r²SCAN": 0.8, "HSE06": 0.4, "DD-PBE0": 0.3, "HISS": -0.4, "HSE06, relaxed": 0.6}, "standard_deviation": {"r²SCAN": 5.7, "HSE06": 5.6, "DD-PBE0": 5.6, "HISS": 5.9, "HSE06, relaxed": 5.6}}, "log10 of the rate per second of the lowest hop found at charge +1 (Cl moves to another place), at 400 °C": {"sites": 6, "mean": {"r²SCAN": 3.6, "HSE06": 3.3, "DD-PBE0": 3.2, "HISS": 2.7, "HSE06, relaxed": 3.4}, "standard_deviation": {"r²SCAN": 4.5, "HSE06": 4.4, "DD-PBE0": 4.4, "HISS": 4.6, "HSE06, relaxed": 4.4}}}